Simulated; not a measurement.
{"material": "Pnma YF₃(111) on F-43m InSb(110)", "family": "junctions of semiconductors and insulators", "design": {"substrate": "InSb", "film": "YF3", "fit": 1}, "method": "One abrupt interface between two stoichiometric slabs in vacuum, at 0 K, with the film strained to the substrate. Indices are on the axes of each space group's standard setting. Each crystal was relaxed beforehand in r²SCAN+rVV10 in VASP. The learned potential PET-MAD ranked its faces and endings, and with D3 chose the arrangement, and but for magnetic metals and some other magnets set the film's thinning and inner displacements and each slab's far face, which DFT holds as they are. r²SCAN+rVV10 in our DFT code (PAW, 480 eV, dipole correction) relaxed up to 6 Å on each side of the interface, and the same atoms of each slab alone, for up to three pairs of endings. The values are those of the pair with the highest work of separation less the cost of its two cuts, which is the potential's less what the bare slabs gain in DFT. Band edges are those of the unstrained bulk crystals in HSE06, plus any spin–orbit shift from r²SCAN in VASP, lined up by the atoms' potentials in each slab's middle, and followed to the interface along any field there.", "check_against_measurements": {"summary": "The valence offsets were compared with published measurements on 103 pairs, whatever face was measured, and the conduction offsets on 40, many of them derived from measured gaps. They were 0.91 and 0.93 eV off (root mean square). Half of the valence offsets were within 0.38 eV, but 19 missed by over 1 eV, and the worst by 3.9 eV. Sorted afterwards, those with a face that is said to be made neutral by a partly filled plane, or with a warning of a field, did no better than predicting no change, and those with a gap of over 6 eV were about 1.2 eV off. The work and the dipole are unchecked. About a fifth of the library was added after this comparison: most of its magnets, ordered alloys and semimetals, every crystal of over 24 atoms, and those with Pr, Nd or a noble gas.", "properties": {"valence offset": {"bar": "missed, with a mean error in a change of 0.92 eV, against a bar of 0.35 and 1.76 for predicting no change", "least_change_taken_as_resolved": "0.95 eV"}, "conduction offset": {"bar": "missed, with a mean error in a change of 0.70 eV, against a bar of 0.35 and 1.42 for predicting no change", "least_change_taken_as_resolved": "0.95 eV"}}}, "known_limit": "Our DFT code often warns that a k-mesh, which is shifted off Γ, lacks the crystal's symmetry. For 107 bulk crystals with that warning, the HSE06 gaps were within 0.1 eV of VASP's. Its effect on the slabs is untested.", "warnings": ["Nothing tests how far the two crystals would react in time, or whether this interface could be grown. Other faces, endings or oxygen contents can give very different values."], "caution": "Some of these results are doubtful; see the notes after them.", "substrate": {"formula": "InSb", "space_group": "F-43m", "lattice_lengths_A": [6.528, 6.528, 6.528], "face": "(110)", "cells_in_the_ending": 1, "outer_planes_before_relaxing": "InSb, InSb at 2.3 Å", "on_the_relaxed_bare_face": "each element's outermost atom lies at a depth of 0.0 Å for Sb and 0.8 Å for In", "hse06_gap_eV": 0.09, "r2scan_rvv10_gap_without_spin_orbit_coupling_eV": 0.09, "spin_orbit_coupling_included": true, "bare_ionisation_energy_eV": 4.59, "bare_electron_affinity_eV": 4.5}, "film": {"formula": "YF3", "space_group": "Pnma", "lattice_lengths_A": [6.37, 6.835, 4.34], "face": "(111)", "cells_in_the_ending": 1, "outer_planes_before_relaxing": "F, F₃ at 0.5 Å, YF₂ at 1.1 Å, Y at 1.4 Å (the cut goes through a plane of F₂, and leaves it partly filled, with F)", "on_the_relaxed_bare_face": "each element's outermost atom lies at a depth of 0.0 Å for F and 1.0 Å for Y", "note": "The lattice lengths are the unstrained crystal's, and the bare levels the strained film's.", "hse06_gap_eV": 10.31, "r2scan_rvv10_gap_without_spin_orbit_coupling_eV": 8.72, "spin_orbit_coupling_included": true, "bare_ionisation_energy_eV": 10.32, "bare_electron_affinity_eV": 0.01}, "fit": "1 cell of YF₃(111) on 2 of InSb(110), with [10-1] along [1-1-2], in 60.3 Å² and 136 atoms; the film is strained by +3.8% and −2.5% in the plane and −0.2% along its normal", "values": {"valence_offset_eV": -6.37, "conduction_offset_eV": 3.85, "work_of_separation_J_per_m2": 0.55, "shortest_distance_across_A": 2.25, "interface_dipole_eV": -0.64, "alignment": "straddling (type I), with the lower conduction edge in InSb and the higher valence edge in InSb"}, "standard_errors": {}, "definitions": {"valence_offset_eV": "The film's valence edge less the substrate's.", "conduction_offset_eV": "The film's conduction edge less the substrate's.", "work_of_separation_J_per_m2": "The energy to part the interface into two relaxed slabs, with the film still strained.", "shortest_distance_across_A": "The shortest distance between an atom of the substrate and one of the film.", "interface_dipole_eV": "How far joining raises the film's levels against the substrate's, from where a common vacuum level puts them."}, "search": ["the learned potential PET-MAD, with D3's dispersion, relaxed 32 placings, and has a work of separation of 0.57 J/m² for this one", "InSb ends, before relaxing and in one cell of its face, in InSb, InSb at 2.3 Å", "YF₃ ends, before relaxing and in one cell of its face, in F, F₃ at 0.5 Å, YF₂ at 1.1 Å, Y at 1.4 Å (the cut goes through a plane of F₂, and leaves it partly filled, with F)"], "other_endings": [], "bonding": "shortest distance across 2.25 Å (F–In, the film's atom first); contacts within 1.17 times their covalent radii and 0.7 Å of both atoms' shortest: F–In 3.3 per nm² at 2.25–2.33 Å, Y–Sb 3.3 per nm² at 3.25–3.26 Å", "structure": {"cell_A": [[4.616, 6.528, 0.0], [-4.616, 6.528, 0.0], [0.0, 0.0, 56.0]], "symbols": "In Sb In Sb In Sb In Sb In Sb In Sb In Sb In Sb In Sb In Sb In Sb In Sb In Sb In Sb In Sb In Sb In Sb In Sb In Sb In Sb F F F F Y F F Y Y F F Y F F F F F F F F Y F F Y Y F F Y F F F F F F F F Y F F Y Y F F Y F F F F F F F F Y F F Y Y F F Y F F F F F F F F Y F F Y Y F F Y F F F F F F F F Y F F Y Y F F Y F F F F", "substrate_atoms": 40, "positions_from_the_learned_potential_A": [[2.3, 3.73, 8.02], [0.0, 5.1, 7.2], [0.01, 13.0, 9.7], [-2.3, 8.11, 9.8], [2.31, 3.26, 12.07], [0.0, 4.9, 12.07], [0.0, 0.0, 14.38], [-2.31, 8.16, 14.38], [-2.31, 9.79, 16.69], [0.0, 4.9, 16.69], [0.0, 0.0, 18.99], [-2.31, 8.16, 18.99], [2.31, 3.26, 21.3], [0.0, 4.9, 21.3], [0.0, 0.0, 23.61], [-2.31, 8.16, 23.61], [2.26, 3.31, 25.93], [-0.07, 4.89, 25.91], [0.11, 0.36, 27.7], [-2.26, 8.43, 28.35], [-2.31, 3.73, 8.02], [0.0, 11.63, 7.2], [0.01, 6.47, 9.7], [2.31, 8.11, 9.8], [-2.31, 3.26, 12.07], [0.0, 11.42, 12.07], [0.0, 6.53, 14.38], [2.31, 8.16, 14.38], [-2.31, 3.26, 16.69], [0.0, 11.42, 16.69], [0.0, 6.53, 18.99], [2.31, 8.16, 18.99], [-2.31, 3.26, 21.3], [0.0, 11.42, 21.3], [0.0, 6.53, 23.61], [2.31, 8.16, 23.61], [2.31, 9.69, 25.98], [0.03, 11.35, 25.82], [-0.1, 6.63, 28.15], [2.32, 8.17, 28.31], [1.89, 8.4, 48.8], [0.98, 3.21, 48.52], [-0.51, 10.1, 48.2], [-2.52, 4.57, 48.3], [-1.04, 3.11, 47.77], [-2.86, 7.22, 47.55], [3.72, 7.2, 47.77], [1.48, 6.88, 47.3], [0.38, 11.97, 47.15], [2.59, 5.05, 47.02], [-0.14, 5.19, 46.91], [-2.06, 9.23, 46.87], [-0.4, 7.7, 46.53], [2.16, 8.81, 46.22], [0.35, 2.51, 46.13], [-0.14, 10.21, 45.71], [-2.61, 5.06, 45.65], [1.39, 6.44, 45.14], [4.27, 6.38, 45.15], [-2.39, 7.71, 44.98], [-0.83, 6.16, 44.69], [1.99, 3.77, 44.54], [-0.87, 3.86, 44.41], [1.52, 9.82, 44.24], [0.48, 2.11, 43.9], [2.87, 8.07, 43.76], [-0.03, 8.17, 43.62], [2.8, 5.74, 43.5], [-0.22, 10.74, 43.18], [-2.32, 5.43, 43.07], [0.56, 5.5, 42.98], [0.02, 0.23, 42.54], [-2.49, 8.17, 42.43], [1.58, 9.42, 41.99], [-0.16, 2.96, 41.9], [2.35, 4.18, 41.8], [-0.65, 9.17, 41.5], [2.17, 6.75, 41.37], [-0.71, 6.86, 41.24], [-2.93, 6.32, 41.09], [0.61, 5.11, 40.72], [-1.61, 4.56, 40.57], [0.12, 11.2, 40.44], [2.94, 8.79, 40.31], [-0.07, 0.72, 40.01], [-2.16, 8.46, 39.91], [0.71, 8.53, 39.81], [0.17, 3.26, 39.38], [2.27, 4.67, 39.26], [-2.89, 5.93, 38.82], [-0.01, 6.0, 38.73], [2.51, 7.21, 38.63], [-0.5, 12.2, 38.33], [-2.3, 3.26, 38.2], [-0.56, 9.9, 38.07], [1.83, 2.83, 37.92], [0.76, 8.14, 37.55], [-1.46, 7.6, 37.4], [0.27, 1.18, 37.27], [-1.52, 5.29, 37.14], [0.09, 3.75, 36.84], [2.6, 4.97, 36.74], [0.86, 11.56, 36.64], [0.32, 6.29, 36.21], [2.43, 7.7, 36.09], [-2.74, 8.96, 35.65], [0.14, 9.03, 35.56], [-1.94, 3.74, 35.41], [-0.35, 2.18, 35.17], [-2.16, 6.31, 34.98], [4.2, 6.4, 34.85], [1.96, 5.81, 34.78], [0.95, 11.18, 34.37], [-1.28, 10.62, 34.23], [0.43, 4.18, 34.07], [-1.36, 8.31, 33.97], [0.23, 6.78, 33.67], [2.79, 8.13, 33.54], [0.99, 1.6, 33.42], [0.44, 9.4, 33.0], [-2.0, 4.26, 32.66], [2.1, 5.46, 32.56], [0.4, 12.17, 32.41], [-1.78, 6.82, 32.15], [-0.06, 5.29, 31.8], [-2.01, 9.34, 31.85], [-0.26, 2.99, 31.28], [2.08, 8.85, 31.54], [-3.59, 7.66, 31.23], [3.45, 7.12, 31.12], [0.67, 7.27, 31.13], [-1.09, 11.25, 31.0], [0.53, 9.96, 30.44], [-0.95, 5.49, 29.81], [1.57, 4.85, 30.17], [-4.14, 5.95, 29.77]], "relaxed_positions_A": [[2.3, 3.73, 8.02], [0.0, 5.1, 7.2], [0.01, 13.0, 9.7], [-2.3, 8.11, 9.8], [2.31, 3.26, 12.07], [0.0, 4.9, 12.07], [0.0, 0.0, 14.38], [-2.31, 8.16, 14.38], [-2.31, 9.79, 16.69], [0.0, 4.9, 16.69], [0.0, 0.0, 18.99], [-2.31, 8.16, 18.99], [2.31, 3.26, 21.3], [0.0, 4.9, 21.3], [0.0, 0.0, 23.61], [-2.31, 8.16, 23.61], [2.27, 3.31, 25.91], [-0.06, 4.88, 25.93], [0.1, 0.37, 27.67], [-2.25, 8.44, 28.35], [-2.31, 3.73, 8.02], [0.0, 11.63, 7.2], [0.01, 6.47, 9.7], [2.31, 8.11, 9.8], [-2.31, 3.26, 12.07], [0.0, 11.42, 12.07], [0.0, 6.53, 14.38], [2.31, 8.16, 14.38], [-2.31, 3.26, 16.69], [0.0, 11.42, 16.69], [0.0, 6.53, 18.99], [2.31, 8.16, 18.99], [-2.31, 3.26, 21.3], [0.0, 11.42, 21.3], [0.0, 6.53, 23.61], [2.31, 8.16, 23.61], [2.31, 9.69, 25.96], [0.04, 11.35, 25.84], [-0.08, 6.65, 28.14], [2.32, 8.2, 28.32], [1.9, 8.39, 48.77], [0.98, 3.21, 48.49], [-0.5, 10.09, 48.17], [-2.51, 4.57, 48.27], [-1.03, 3.1, 47.74], [-2.86, 7.21, 47.52], [3.73, 7.2, 47.74], [1.49, 6.88, 47.28], [0.39, 11.97, 47.12], [2.6, 5.04, 46.99], [-0.14, 5.19, 46.88], [-2.05, 9.22, 46.84], [-0.39, 7.7, 46.5], [2.17, 8.81, 46.19], [0.35, 2.5, 46.1], [-0.14, 10.21, 45.68], [-2.6, 5.06, 45.62], [1.39, 6.43, 45.11], [4.27, 6.37, 45.12], [-2.38, 7.71, 44.95], [-0.82, 6.15, 44.66], [2.0, 3.77, 44.52], [-0.87, 3.85, 44.38], [1.52, 9.82, 44.21], [0.49, 2.11, 43.87], [2.88, 8.06, 43.73], [-0.02, 8.16, 43.59], [2.8, 5.74, 43.47], [-0.21, 10.74, 43.15], [-2.31, 5.43, 43.05], [0.57, 5.49, 42.95], [0.02, 0.23, 42.52], [-2.49, 8.16, 42.4], [1.58, 9.42, 41.96], [-0.16, 2.96, 41.87], [2.36, 4.18, 41.77], [-0.64, 9.16, 41.47], [2.17, 6.75, 41.34], [-0.71, 6.86, 41.21], [-2.93, 6.32, 41.06], [0.61, 5.1, 40.69], [-1.61, 4.56, 40.54], [0.13, 11.2, 40.41], [2.95, 8.78, 40.28], [-0.06, 0.71, 39.98], [-2.16, 8.46, 39.88], [0.72, 8.53, 39.78], [0.18, 3.26, 39.35], [2.28, 4.67, 39.23], [-2.88, 5.92, 38.8], [-0.01, 5.99, 38.7], [2.51, 7.21, 38.6], [-0.49, 12.2, 38.3], [-2.29, 3.25, 38.17], [-0.56, 9.89, 38.04], [1.84, 2.82, 37.89], [0.77, 8.14, 37.52], [-1.45, 7.59, 37.37], [0.28, 1.17, 37.24], [-1.52, 5.29, 37.11], [0.09, 3.75, 36.81], [2.61, 4.96, 36.71], [0.87, 11.56, 36.61], [0.33, 6.29, 36.18], [2.43, 7.7, 36.06], [-2.73, 8.96, 35.63], [0.14, 9.02, 35.53], [-1.94, 3.74, 35.4], [-0.34, 2.18, 35.13], [-2.15, 6.3, 34.97], [4.22, 6.4, 34.84], [1.98, 5.84, 34.74], [0.95, 11.18, 34.34], [-1.27, 10.63, 34.22], [0.44, 4.18, 34.08], [-1.35, 8.32, 33.93], [0.23, 6.78, 33.67], [2.79, 8.12, 33.53], [1.0, 1.59, 33.4], [0.46, 9.39, 33.0], [-2.0, 4.26, 32.66], [2.1, 5.45, 32.54], [0.39, 12.15, 32.39], [-1.78, 6.82, 32.16], [-0.07, 5.29, 31.78], [-2.0, 9.35, 31.86], [-0.24, 2.99, 31.29], [2.09, 8.86, 31.51], [-3.58, 7.65, 31.21], [3.45, 7.12, 31.14], [0.67, 7.28, 31.14], [-1.11, 11.27, 30.95], [0.52, 9.96, 30.46], [-0.99, 5.5, 29.84], [1.54, 4.88, 30.15], [-4.16, 5.95, 29.77]], "largest_force_eV_per_A": 0.011}, "notes_on_the_results": {"warnings": ["r²SCAN inverts InSb's bands, at least with spin–orbit coupling, so its shifts are those of its p and s levels at Γ, which were told apart once beforehand. Its edges are less sure for that.", "YF₃'s bare levels, and so the dipole, are those of its partly filled plane, and may be far from a real surface's. So may the line-up, where the crystals hardly bond.", "The joined cell has rearranged, moving an atom of F in YF₃ by 1.3 Å, and another search could end elsewhere.", "The crystals have begun to react or mix, and the values include that. These atoms have lost at least half of their shortest bonds to their own crystal, and are bonded to the other: 1 F of YF₃ (from Y to In)."]}, "run_times": ["structure search with the learned potential PET-MAD and D3 (136 atoms): 328 s on 16 vCPUs (AMD EPYC).", "r²SCAN+rVV10 potentials and edges of a bulk crystal in our DFT code, 2 runs (2 to 16 atoms): 5 s each on 16 vCPUs (AMD EPYC).", "HSE06 band edges of a bulk crystal in our DFT code, 2 runs (2 to 16 atoms): 6 to 9 s each on 16 vCPUs (AMD EPYC, Intel Xeon).", "r²SCAN+rVV10 relaxation of a slab in our DFT code, 3 runs (40 to 136 atoms): 44 to 225 s each on 16 vCPUs (AMD EPYC).", "r²SCAN+rVV10 single point of a slab in our DFT code, 3 runs (40 to 136 atoms): 44 to 240 s each on 16 vCPUs (AMD EPYC, Intel Xeon)."]}